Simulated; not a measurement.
{"property": "energy of slip along a plane", "host": "BeSe", "host_structure": "zinc-blende", "slip": "slip by 1/2[1 -1 0] on (1 1 0)", "series": ["The slip by 1/2[1 -1 0] on (1 1 0) in zinc-blende crystals", "Slip in zinc-blende BeSe"], "definition": "It's the generalised stacking-fault energy: the excess over the perfect crystal, for each unit of area, as the crystal above a plane slips on that below. Its highest value is the unstable fault energy, and isn't a dislocation's Peierls barrier. On the straight path the atoms and the cell relax only along the normal. Its second half mirrors its first. On the free path they also relax sideways, at right angles to the vector. No atom relaxes along the vector, and the plane keeps its smallest cell, so a lower route may exist.", "method": "r²SCAN, with plane waves and PAW, in a leaning periodic cell of 24 atoms with no vacuum, and one slip plane in its 22 Å. The learned potential PET-MAD mapped 143 shifts, up to 1.3 Å to either side of the straight path. Its lowest route gave the free path's starts. The plane waves faded out smoothly about a cutoff of 450 eV, with Gaussian smearing of 0.05 eV, and energies are taken to zero width. It was relaxed on 7×5×1 (generalised) k-points, and its energy is on 13×9×1 (generalised). The DFT code's search for lower electronic states ran on each final structure, and included magnetic ones. HSE06, PBEsol and LDA repeated the highest points as single points on r²SCAN's structures, at 300, 300 and 300 eV. The structures were scaled by 0.993 for PBEsol and 0.984 for LDA, which brings the pure host to that functional's own volume. HSE06 took the coarser mesh, and its energies add r²SCAN's change from that to the finer one. There is no spin–orbit coupling, and no vibration or temperature. Neighbours are listed out to 2.73 Å, or to 1.22 times the nearest one's distance if that is more.", "known_errors": "The energy of slip hasn't been checked against measurements. Cells half as long again moved six curves' tops by 0.3% on average. A search on a wider grid, with about four times the points, found no lower unbroken path for any of 20 curves drawn at random.", "doubts": ["Some of these results are doubtful; see the notes after them."], "geometry_r2SCAN": {"vector_in_the_printed_cells_ang": [3.651, 0.0, 0.0], "its_length_ang": 3.651, "gap_between_the_atomic_planes_ang": 1.825}, "straight_path": {"highest_energy_mJ_per_m2": {"r2SCAN": 1558, "HSE06": 1601, "PBEsol": 1654, "LDA": 1767}, "agreement": "The methods agree on the sign. They span 209, or 13% of their mean size.", "its_share_of_the_vector": 0.5, "steepest_slope_r2SCAN_GPa": 15.85, "curve_r2SCAN": {"share_of_the_vector": [0.071, 0.143, 0.214, 0.286, 0.357, 0.429, 0.5], "energy_mJ_per_m2": [64.1, 256, 569, 966, 1344, 1529, 1558], "restoring_stress_GPa": [4.92, 9.78, 14.01, 15.86, 11.92, 2.56, 0.0], "expansion_along_the_normal_ang": [-0.01, -0.02, -0.03, -0.01, 0.14, 0.75, 1.01], "gap_on_the_mesh_eV": [3.23, 3.14, 3.0, 2.77, 2.58, 2.67, 2.71], "shortest_distance_across_the_plane_ang": ["Se–Be 2.25", "Be–Se 2.28", "Be–Se 2.35", "Be–Se 2.48", "Se–Be 2.75", "Se–Be 3.36", "Se–Be 3.69"]}, "at_the_highest_point_r2SCAN": {"on_the_coarser_mesh_mJ_per_m2": 1558, "nearest_inequivalent_atoms": [{"element": "Be", "height_ang": -1.74, "neighbours_ang": "1 Se at 2.103, 2 Se at 2.252", "bader_charge_e": 1.65}, {"element": "Se", "height_ang": -1.47, "neighbours_ang": "3 Be at 2.253", "bader_charge_e": -1.6}, {"element": "Se", "height_ang": 1.2, "neighbours_ang": "3 Be at 2.253", "bader_charge_e": -1.6}, {"element": "Be", "height_ang": 1.47, "neighbours_ang": "1 Se at 2.103, 2 Se at 2.252", "bader_charge_e": 1.65}, {"element": "Be", "height_ang": 3.05, "neighbours_ang": "2 Se at 2.237, 1 Se at 2.256, 1 Se at 2.279", "bader_charge_e": 1.64}, {"element": "Se", "height_ang": 3.13, "neighbours_ang": "1 Be at 2.103, 3 Be at 2.237", "bader_charge_e": -1.69}], "cell_ang": [[3.651, 0.0, 0.0], [0.0, 5.163, 0.0], [-1.825, 0.0, 22.919]], "atoms_ang": ["Be 1.825 2.581 0.407", "Se 0.000 3.872 0.405", "Be 0.000 0.000 2.228", "Se 1.825 1.291 2.233", "Be 1.825 2.581 4.066", "Se 0.000 3.872 4.053", "Be 0.000 0.000 5.858", "Se 1.825 1.291 5.892", "Be 1.825 2.581 7.770", "Se 0.000 3.872 7.686", "Be 0.000 0.000 9.346", "Se 1.825 1.291 9.620", "Be 0.000 2.581 12.558", "Se 1.825 3.872 12.284", "Be 1.825 0.000 14.134", "Se 0.000 1.291 14.218", "Be 0.000 2.581 16.047", "Se 1.825 3.872 16.012", "Be 1.825 0.000 17.839", "Se 0.000 1.291 17.851", "Be 0.000 2.581 19.677", "Se 1.825 3.872 19.671", "Be 1.825 0.000 21.497", "Se 0.000 1.291 21.500"]}}, "free_path": {"highest_energy_mJ_per_m2": {"r2SCAN": 1087, "HSE06": 1078, "PBEsol": 1232, "LDA": 1395}, "agreement": "The methods agree on the sign. They span 317, or 26% of their mean size.", "its_share_of_the_vector": 0.5, "curve_r2SCAN": {"share_of_the_vector": [0.071, 0.143, 0.214, 0.286, 0.357, 0.429, 0.5, 0.571, 0.643, 0.714, 0.786, 0.857, 0.929], "energy_mJ_per_m2": [64.1, 255, 566, 963, 1073, 1083, 1087, 1083, 1073, 963, 566, 255, 64.1], "restoring_stress_GPa": [4.91, 9.72, 13.93, 15.81, 0.57, 0.23, 0.0, -0.23, -0.57, -15.81, -13.93, -9.72, -4.91], "expansion_along_the_normal_ang": [0.0, -0.02, -0.03, -0.01, 1.42, 1.58, 1.63, 1.58, 1.42, -0.01, -0.03, -0.02, 0.0], "move_to_the_side_ang": [0.0, 0.0, 0.0, 0.0, 0.01, 0.0, 0.0, 0.0, 0.01, 0.0, 0.0, 0.0, 0.0], "gap_on_the_mesh_eV": [3.23, 3.14, 3.01, 2.78, 2.71, 2.71, 2.72, 2.71, 2.71, 2.78, 3.01, 3.14, 3.23], "shortest_distance_across_the_plane_ang": ["Se–Be 2.24", "Be–Se 2.28", "Be–Se 2.34", "Be–Se 2.48", "Se–Se 4.00", "Se–Se 4.10", "Se–Se 4.13", "Se–Se 4.10", "Se–Se 4.00", "Be–Se 2.48", "Be–Se 2.34", "Be–Se 2.28", "Se–Be 2.24"]}, "at_the_highest_point_r2SCAN": {"on_the_coarser_mesh_mJ_per_m2": 1087, "nearest_inequivalent_atoms": [{"element": "Be", "height_ang": -2.39, "neighbours_ang": "2 Se at 2.155, 1 Se at 2.165", "bader_charge_e": 1.65}, {"element": "Se", "height_ang": -1.87, "neighbours_ang": "2 Be at 2.155, 1 Be at 2.230", "bader_charge_e": -1.61}, {"element": "Se", "height_ang": 1.35, "neighbours_ang": "2 Be at 2.154, 1 Be at 2.230", "bader_charge_e": -1.62}, {"element": "Be", "height_ang": 1.87, "neighbours_ang": "2 Se at 2.154, 1 Se at 2.164", "bader_charge_e": 1.65}, {"element": "Be", "height_ang": 3.22, "neighbours_ang": "1 Se at 2.230, 2 Se at 2.239, 1 Se at 2.269", "bader_charge_e": 1.64}, {"element": "Se", "height_ang": 3.29, "neighbours_ang": "1 Be at 2.164, 2 Be at 2.239, 1 Be at 2.253", "bader_charge_e": -1.67}], "cell_ang": [[3.651, 0.0, 0.0], [0.0, 5.163, 0.0], [-1.825, 0.002, 23.533]], "atoms_ang": ["Be 1.825 2.547 0.105", "Se 0.000 3.838 0.103", "Be 0.000 -0.034 1.928", "Se 1.825 1.256 1.931", "Be 1.825 2.544 3.761", "Se 0.000 3.836 3.751", "Be 0.000 -0.035 5.565", "Se 1.825 1.263 5.593", "Be 1.825 2.532 7.473", "Se 0.000 3.826 7.404", "Be 0.000 0.297 8.824", "Se 1.825 1.317 9.344", "Be 0.000 2.888 13.091", "Se 1.825 3.908 12.572", "Be 1.825 -0.041 14.442", "Se 0.000 1.253 14.509", "Be 0.000 2.553 16.349", "Se 1.825 3.852 16.322", "Be 1.825 -0.031 18.154", "Se 0.000 1.261 18.163", "Be 0.000 2.552 19.988", "Se 1.825 3.842 19.983", "Be 1.825 -0.032 21.811", "Se 0.000 1.259 21.811"]}}, "perfect_crystal_r2SCAN": {"space_group": "F-43m (216)", "unstrained_cell_to_which_the_indices_refer": {"a_ang": 5.163, "b_ang": 5.163, "c_ang": 5.163, "alpha": 90.0, "beta": 90.0, "gamma": 90.0}, "bulk_modulus_at_fixed_shape_and_sites_GPa": 80, "unstrained_gap_eV": 3.13, "atoms": [{"element": "Be", "neighbours_ang": "4 Se at 2.236", "bader_charge_e": 1.64}, {"element": "Se", "neighbours_ang": "4 Be at 2.236", "bader_charge_e": -1.64}]}, "notes_on_the_results": {"doubts": ["The free path has a cusp or a jump between two of its points, so its true top may lie between them.", "On the free path the crystal came apart at 0.43, 0.50 and 0.57 of the vector, so the energy there is that of two constrained faces, and no barrier to slip."]}, "run_times": ["r²SCAN relaxation of the perfect crystal, in the DFT code (2 atoms): 7 s on 8 vCPUs (AMD EPYC).", "a search of paths of slip on the learned potential PET-MAD (14 atoms): 36 s on 16 vCPUs (Intel Xeon).", "r²SCAN single points of the perfect crystal, in the DFT code (24 atoms): 180 s on 8 vCPUs (Intel Xeon).", "r²SCAN relaxations and single points along a slip, in the DFT code, 3 runs (24 atoms): 325 to 1,958 s each on 16 vCPUs (Intel Xeon, Intel Xeon 6975P-C).", "HSE06 single points on r²SCAN's structures, in the DFT code (24 atoms): 224 s on 16 vCPUs (AMD EPYC).", "PBEsol search for the perfect crystal's volume, in the DFT code (2 atoms): 4 s on 8 vCPUs (AMD EPYC).", "PBEsol single points on r²SCAN's structures, in the DFT code (24 atoms): 90 s on 16 vCPUs (Intel Xeon).", "LDA search for the perfect crystal's volume, in the DFT code (2 atoms): 4 s on 8 vCPUs (AMD EPYC).", "LDA single points on r²SCAN's structures, in the DFT code (24 atoms): 126 s on 16 vCPUs (AMD EPYC)."]}